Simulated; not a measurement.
{"title": "A molecule breaks one of a surface atom's bonds (the etchant: Br₂; the proton's relay: none; the surface: Si(110), with one H on each top Si atom; the site: 1; the bond: to *Si (a back bond); the atom's end groups: Br₃; the atom's bonds to the solid: 1; the earlier steps: 2 × HBr)", "sort": "a molecule breaks one of a surface atom's bonds", "series": [{"series": "A molecule breaks one of a surface atom's bonds (the proton's relay: none; the surface: Si(110), with one H on each top Si atom; the site: 1; the bond: to *Si (a back bond); the atom's end groups: Br₃; the atom's bonds to the solid: 1; the earlier steps: 2 × HBr)", "what_changes": "the etchant", "here": "Br₂"}, {"series": "A molecule breaks one of a surface atom's bonds (the etchant: Br₂; the proton's relay: none; the atom's end groups: Br₃; the atom's bonds to the solid: 1; the earlier steps: 2 × HBr; the kind of bond: one to the solid)", "what_changes": "the surface and its site", "here": "Si(110), with one H on each top Si atom; site 1; (*Si)SiBr₃; bond to *Si (a back bond)"}, {"series": "A molecule breaks one of a surface atom's bonds (the etchant: Br₂; the proton's relay: none; the surface: Si(110), with one H on each top Si atom; the site: 1; the atom's end groups at first: Br; the kind of bond: one to the solid; the earlier steps' gas: HBr)", "what_changes": "the number of earlier steps on that atom, and where an atom has unlike bonds the one that breaks", "here": "2, (*Si)SiBr₃, bond to *Si (a back bond)"}, {"series": "A molecule breaks one of a surface atom's bonds (the etchant: X₂; the proton's relay: none; the surface: Si(110), with one H on each top Si atom; the site: 1; the bond: to *Si (a back bond); the atom's end groups: X₃; the atom's bonds to the solid: 1; the earlier steps: 2 × HX)", "what_changes": "the halogen X", "here": "Br"}], "method": "The structures were to be converged with r²SCAN+rVV10 on a slab, in VASP 6.6.1, after any search for them with a learned potential.", "no_result": "The step wasn't searched, since the product of the earlier step (*Si)(*SiH)SiBr₂ + HBr(g) → (*Si)SiBr₃ + *SiH₂ rearranged as it relaxed. ", "run_times": ["r²SCAN+rVV10 relaxation in VASP, with the learned potential PET-MAD choosing the steps (84 atoms): 558 s on 16 vCPUs (AMD EPYC).", "r²SCAN+rVV10 single point in VASP, after a rough start in RPBE, 7 runs (84 to 88 atoms): 206 to 386 s each on 32 vCPUs (AMD EPYC, Intel Xeon).", "search for the lowest product with the learned potential PET-MAD and D3(BJ), 3 runs (86 to 88 atoms): 214 to 366 s each on 16 vCPUs (AMD EPYC).", "r²SCAN+rVV10 relaxation in VASP, with the learned potential PET-MAD choosing the steps, 6 runs (84 to 88 atoms): 258 to 644 s each on 32 vCPUs (AMD EPYC, Intel Xeon).", "r²SCAN+rVV10 relaxation of a molecule in VASP, with the learned potential PET-MAD choosing the steps (2 atoms): 61 s on 8 vCPUs (AMD EPYC).", "r²SCAN+rVV10 single point of a molecule in VASP, after a rough start in RPBE (2 atoms): 95 s on 8 vCPUs (AMD EPYC)."]}